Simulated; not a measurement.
{"series": "Ordered monolayers: O–H* + R–Si(OH)₃ → O–Si(OH)₂R* + H₂O; hydroxylated rutile SnO₂(110), with 4.7 terminal OH and 4.7 bridging OH per nm²; 3.11 molecules per nm²", "what_changes": "the tail", "about": "These values are gathered from the members' own records, and the series may have further members that aren't given here. A pair of members is compared in the methods that have both. The methods disagree on it if two put it in opposite orders, each by more than any stated margin, and it's otherwise too close to tell if one is within that margin. Signs are counted likewise. A percentage is null where the mean size is within the margin. Agreement between methods doesn't show that they're right.", "quantities": [{"quantity": "the energy of the equation, per molecule, in eV", "methods_and_checks": ["Plane-wave PAW DFT in VASP 6.6.1, at 0 K with no vibrations. rev-vdW-DF2 relaxed the structures, and r²SCAN+rVV10, optB88-vdW and BEEF-vdW are single points on those. These calculations missed our marks against measured monolayers, as their changes of work function are off by 69 to 87%, mostly too negative, and their energies are unchecked. A second, harder search of 55 random layers found a packing over 0.1 eV lower for 3 of them, by up to 0.3 eV (16%). It moved their changes of work function, which depend strongly on the packing, by about 0.14 eV (12%) on average, and by up to 1.6 eV."], "members": [{"member": "R = butyl", "rev-vdW-DF2": -0.75, "r²SCAN+rVV10": -0.82, "optB88-vdW": -0.97, "BEEF-vdW": -0.4}, {"member": "R = phenyl", "note": "One of the face's O has moved by 0.9 Å under the layer, and the values include that change of the face.", "rev-vdW-DF2": -0.72, "r²SCAN+rVV10": -0.82, "optB88-vdW": -0.95, "BEEF-vdW": -0.32}, {"member": "R = octyl", "rev-vdW-DF2": -1.01, "r²SCAN+rVV10": -1.11, "optB88-vdW": -1.4, "BEEF-vdW": -0.63}, {"member": "R = 1H,1H,2H,2H-perfluorodecyl", "rev-vdW-DF2": -1.16, "r²SCAN+rVV10": -1.41, "optB88-vdW": -1.74, "BEEF-vdW": -1.07}, {"member": "R = dodecyl", "rev-vdW-DF2": -1.4, "r²SCAN+rVV10": -1.47, "optB88-vdW": -1.89, "BEEF-vdW": -1.02}, {"member": "R = octadecyl", "rev-vdW-DF2": -1.83, "r²SCAN+rVV10": -1.97, "optB88-vdW": -2.58, "BEEF-vdW": -1.21}], "agreement": {"margin": 0.1, "all methods": {"on_each_member's_sign": {"agree": 6, "disagree": 0}, "on_each_pair's_order": {"agree": 13, "disagree": 0, "too_close_to_tell": 2}}, "r²SCAN+rVV10 against rev-vdW-DF2": {"on_each_member's_sign": {"agree": 6, "disagree": 0}, "on_each_pair's_order": {"agree": 13, "disagree": 0, "too_close_to_tell": 2}, "mean_difference": -0.122, "mean_absolute_difference_as_percent_of_the_mean_size": 10.6, "mean_absolute_difference_in_changes_between_members_as_percent_of_their_mean_size": 14.5}, "optB88-vdW against rev-vdW-DF2": {"on_each_member's_sign": {"agree": 6, "disagree": 0}, "on_each_pair's_order": {"agree": 14, "disagree": 0, "too_close_to_tell": 1}, "mean_difference": -0.443, "mean_absolute_difference_as_percent_of_the_mean_size": 38.7, "mean_absolute_difference_in_changes_between_members_as_percent_of_their_mean_size": 49.7}, "BEEF-vdW against rev-vdW-DF2": {"on_each_member's_sign": {"agree": 6, "disagree": 0}, "on_each_pair's_order": {"agree": 13, "disagree": 0, "too_close_to_tell": 2}, "mean_difference": 0.37, "mean_absolute_difference_as_percent_of_the_mean_size": 32.3, "mean_absolute_difference_in_changes_between_members_as_percent_of_their_mean_size": 36.6}}}, {"quantity": "the change of work function, in eV", "methods_and_checks": ["Plane-wave PAW DFT in VASP 6.6.1, at 0 K with no vibrations. rev-vdW-DF2 relaxed the structures, and r²SCAN+rVV10, optB88-vdW and BEEF-vdW are single points on those. These calculations missed our marks against measured monolayers, as their changes of work function are off by 69 to 87%, mostly too negative, and their energies are unchecked. A second, harder search of 55 random layers found a packing over 0.1 eV lower for 3 of them, by up to 0.3 eV (16%). It moved their changes of work function, which depend strongly on the packing, by about 0.14 eV (12%) on average, and by up to 1.6 eV."], "members": [{"member": "R = butyl", "rev-vdW-DF2": 0.19, "r²SCAN+rVV10": 0.24, "optB88-vdW": 0.2, "BEEF-vdW": 0.21}, {"member": "R = phenyl", "note": "One of the face's O has moved by 0.9 Å under the layer, and the values include that change of the face.", "rev-vdW-DF2": 0.32, "r²SCAN+rVV10": 0.38, "optB88-vdW": 0.33, "BEEF-vdW": 0.33}, {"member": "R = octyl", "rev-vdW-DF2": 0.21, "r²SCAN+rVV10": 0.26, "optB88-vdW": 0.22, "BEEF-vdW": 0.21}, {"member": "R = 1H,1H,2H,2H-perfluorodecyl", "rev-vdW-DF2": 1.04, "r²SCAN+rVV10": 1.09, "optB88-vdW": 1.05, "BEEF-vdW": 1.06}, {"member": "R = dodecyl", "rev-vdW-DF2": 0.22, "r²SCAN+rVV10": 0.26, "optB88-vdW": 0.22, "BEEF-vdW": 0.23}, {"member": "R = octadecyl", "rev-vdW-DF2": 0.34, "r²SCAN+rVV10": 0.38, "optB88-vdW": 0.34, "BEEF-vdW": 0.33}], "agreement": {"margin": 0.3, "all methods": {"on_each_member's_sign": {"agree": 3, "disagree": 0, "too_close_to_tell": 3}, "on_each_pair's_order": {"agree": 5, "disagree": 0, "too_close_to_tell": 10}}, "r²SCAN+rVV10 against rev-vdW-DF2": {"on_each_member's_sign": {"agree": 3, "disagree": 0, "too_close_to_tell": 3}, "on_each_pair's_order": {"agree": 5, "disagree": 0, "too_close_to_tell": 10}, "mean_difference": 0.0483, "mean_absolute_difference_as_percent_of_the_mean_size": 12.5, "mean_absolute_difference_in_changes_between_members_as_percent_of_their_mean_size": 2.7}, "optB88-vdW against rev-vdW-DF2": {"on_each_member's_sign": {"agree": 3, "disagree": 0, "too_close_to_tell": 3}, "on_each_pair's_order": {"agree": 5, "disagree": 0, "too_close_to_tell": 10}, "mean_difference": 0.00667, "mean_absolute_difference_as_percent_of_the_mean_size": 1.7, "mean_absolute_difference_in_changes_between_members_as_percent_of_their_mean_size": 1.7}, "BEEF-vdW against rev-vdW-DF2": {"on_each_member's_sign": {"agree": 3, "disagree": 0, "too_close_to_tell": 3}, "on_each_pair's_order": {"agree": 5, "disagree": 0, "too_close_to_tell": 10}, "mean_difference": 0.00833, "mean_absolute_difference_as_percent_of_the_mean_size": 3.0, "mean_absolute_difference_in_changes_between_members_as_percent_of_their_mean_size": 4.4}}}]}